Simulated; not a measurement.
{"property": "local vibrational modes of a defect", "host": "Hf₀.₅Zr₀.₅O₂ in hafnia's polar orthorhombic form, with Hf and Zr in alternate (001) planes", "formula": "HfZrO4", "defect": "an interstitial H paired with an interstitial H", "symbol": "H_i–H_i", "charge": "-2", "space_group_of_the_host": "Pc", "series": ["Local modes of an interstitial H paired with another defect, in Hf₀.₅Zr₀.₅O₂ in hafnia's polar orthorhombic form, with Hf and Zr in alternate (001) planes", "Local modes of H_i–H_i in Hf₀.₅Zr₀.₅O₂ in hafnia's polar orthorhombic form, with Hf and Zr in alternate (001) planes, by charge", "Local modes of H_i–H_i(-2) across hosts"], "method": "Every value is calculated by DFT, and not measured, in the plane-wave PAW program VASP 6.6.1, and is in the meta-GGA r²SCAN unless it's under another method's name. The cell has 144 sites, on the lattice of r²SCAN in our DFT code, with one mean-value k-point, a cutoff of 500 eV and the PAW files H_GW, Hf_sv_GW, O_GW_new and Zr_sv_GW. Its charge has a uniform background, and its forces no correction for that. Each run began with a rough one in PBEsol, from neutral atoms, whose mismatch in charge can set off a BRMIX warning there. The form and spin that it starts from were the lowest at this charge in HSE06, in a search of many sites, shapes and spins in our DFT code, on an earlier build, in which this charge is stable for some Fermi levels. That leaves out states whose carrier spreads into the host's bands. Such a search misses a lower form in about 4% of cases. r²SCAN relaxed that start, and moved each light atom (H#1 and H#2) by ±0.02 Å along three axes. The other force constants began as the perfect supercell's in r²SCAN, with guessed springs for new bonds. Those that a local mode needs were then calculated, by further moves along it, until at least 95% of it lay along calculated moves. That analysis is by our own code. To compare methods, r²SCAN, the screened hybrid HSE06 and the GGAs PBEsol and RPBE were each set to relax the defect in a cell of 96 sites with one k-point, and to move it there along the highest of those modes, up to three (only the highest of a degenerate set), allowing for a small change in their shape. All keep that one lattice. Each method's own would change its values. There is no dispersion term, spin–orbit coupling, temperature or zero-point expansion of the lattice.", "lab_check": "For modes of H, r²SCAN passed a check against 43 measured lines, mostly stretches, in Si, Ge, III–V and II–VI compounds and oxides. Taking the anharmonic fundamental where one is given, it was 3.3% off on average and 12% at worst, and its changes between defects in one host were 15% off, with the right sign in all 61 that were over 3%. Ten of those stretches have only a harmonic value, which was 5% too high on average. With the same anharmonic shifts, HSE06 was about 4% off (mostly too high), PBEsol 6% (mostly too low) and RPBE 3%. Over both H and heavier atoms, 45 isotope shifts were 4.6% off. Most of the measured lines were read in abstracts, reviews and tables, and no mode in a gap of the host's bands was among them.", "known_error": "Most defects' modes in such crystals differ by under 3% between this cell and a smaller one. But among those for which the smaller was given up, as here, they differed by up to 15%, and no cell larger than this one was tried. Harder PAW files at 950 eV changed 115 defects' modes by 0.5% on average and 7% at most. Moving every atom changed three defects' by at most 0.2%. A mode near a band's edge can count as local in one cell and not in another, and one can be missed if it's weakly localised, above all in a gap, or if it lies mostly on a displaced neighbour. Under 1,000 cm⁻¹ HSE06's values, which come from its forces, are now and then rough. ", "definitions": "A local mode here lies outside the perfect crystal's phonon bands (over 1% above their top, or in a gap and 2.5% clear of them), and has at least 30% of its kinetic energy on the light atoms and their neighbours. The defect's other atoms may have modes of their own, which are given apart, and only where they were calculated and lie over 2% above the bands. The point group is that of the atoms within about 3 Å of the defect, to 0.05 Å. Modes that it makes degenerate are given as one, at their mean, since the cell's shape and its k-points can split them, and can lower the point group too. Wavenumbers are harmonic unless they're called anharmonic, and are for each element's commonest isotope. Whether a mode shows in infrared absorption or Raman scattering isn't calculated. A light atom's force constants and own wavenumbers are with every other atom held, along its three principal axes, and aren't lines of a spectrum. Its quartiles are those of the wavenumbers among which its kinetic energy along that axis is shared once all atoms move. Inside the host's bands these are rough, since they rest mostly on the perfect crystal's force constants, and are no sharp lines. A small v is a vacancy.", "notes": ["A smaller cell, of 96 sites, was tried first and given up. A light atom's bond came out 0.3% off the search's."], "structure_in_r²SCAN": {"shape": "One H lies between the sites, with 2 Zr at 1.91 to 2.12 Å, 3 O at 2.09 to 2.25 Å, 1 Hf at 2.12 Å and 1 H at 2.13 Å. One H lies between the sites, with 2 Zr at 1.95 to 2.17 Å, 1 Hf at 2.01 Å, 1 H at 2.13 Å and 3 O at 2.17 to 2.28 Å. Those two atoms are 2.13 Å apart. Of the host's other atoms, these have drawn together: O–Zr from 3.45 to 2.73 Å and O–Hf from 3.28 to 2.46 Å.", "point_group": "C1", "atoms_Å": {"H#1": "0.000 0.000 0.000", "H#2": "-1.511 1.496 -0.022", "Zr#3": "0.365 1.811 -0.468", "Hf#4": "-1.786 2.061 1.884", "O#5": "-0.788 -1.816 0.669", "Zr#6": "-1.966 -0.557 -0.571", "Hf#7": "0.794 -0.645 1.860", "O#8": "-0.998 0.663 -1.954", "O#9": "0.133 1.318 1.717", "O#10": "-2.594 0.222 1.395", "O#11": "1.552 0.471 -1.554", "O#12": "-0.687 3.518 0.645"}, "largest_force_left_eV/Å": 0.004}, "electrons_in_r²SCAN": {"net_spin_μB": 0, "least_gap_within_one_spin_at_the_k_point_eV": 4.1, "energies_of_other_net_spins_above_it_unrelaxed_with_96_sites_and_one_k_point_eV": {"2 μB": 4.18}}, "top_of_the_host's_phonon_bands_in_r²SCAN": "784 cm⁻¹, from the force constants of a perfect cell of 144 sites. Those lack the long-range field of the longest longitudinal optical waves, which may lie higher, or in a gap. Without that field a gap among the optical bands can also close, and a mode in it then isn't listed.", "local_modes": [{"r²SCAN_wavenumber_cm⁻¹": 1673, "degeneracy": 1, "lies": "113% above the host's phonon bands", "shares_of_its_kinetic_energy": {"H#1": 0.96}, "moves_for_a_longest_of_1": {"H#1": "0.29 0.91 -0.29", "H#2": "0.11 0.02 -0.09"}, "changes_of_bonds_with_those_moves": {"H#1–Zr#3": -1.0, "H#1–O#5": 1.02, "H#1–Zr#6": 0.43, "H#1–Hf#7": 0.42, "H#1–H#2": -0.5, "H#1–O#9": -0.35, "H#1–O#11": -0.6, "H#1–O#8": -0.39, "H#2–Zr#3": -0.13, "H#2–O#10": 0.12}, "isotopes_in_r²SCAN": [{"change": "D in place of H at H#1 and H#2", "wavenumber_cm⁻¹": 1195, "shift_cm⁻¹": -477.5, "ratio_of_H's_to_D's": 1.4}], "by_method_with_96_sites_and_one_k_point_cm⁻¹": {"r²SCAN": 1672, "HSE06": 1675, "PBEsol": 1628, "RPBE": 1656}, "methods'_range_as_%_of_their_mean": 2.8}, {"r²SCAN_wavenumber_cm⁻¹": 1576, "degeneracy": 1, "lies": "101% above the host's phonon bands", "shares_of_its_kinetic_energy": {"H#2": 0.97}, "moves_for_a_longest_of_1": {"H#1": "0.06 0.12 -0.03", "H#2": "-0.61 0.07 0.79"}, "changes_of_bonds_with_those_moves": {"H#1–Zr#3": -0.13, "H#1–O#5": 0.14, "H#1–H#2": 0.43, "H#2–Zr#3": 0.76, "H#2–Hf#4": -0.85, "H#2–O#8": 0.89, "H#2–Zr#6": 0.14, "H#2–O#10": -0.79, "H#2–O#9": -0.15}, "isotopes_in_r²SCAN": [{"change": "D in place of H at H#1 and H#2", "wavenumber_cm⁻¹": 1124, "shift_cm⁻¹": -451.5, "ratio_of_H's_to_D's": 1.402}], "by_method_with_96_sites_and_one_k_point_cm⁻¹": {"r²SCAN": 1577, "HSE06": 1583, "PBEsol": 1525, "RPBE": 1560}, "methods'_range_as_%_of_their_mean": 3.7}, {"r²SCAN_wavenumber_cm⁻¹": 1365, "degeneracy": 1, "lies": "74% above the host's phonon bands", "shares_of_its_kinetic_energy": {"H#2": 0.94, "H#1": 0.03}, "moves_for_a_longest_of_1": {"H#1": "-0.09 0.04 -0.13", "H#2": "-0.59 -0.70 -0.40"}, "changes_of_bonds_with_those_moves": {"H#1–Zr#6": -0.11, "H#1–Hf#7": 0.16, "H#1–H#2": -0.16, "H#1–O#8": -0.18, "H#2–Zr#3": 0.6, "H#2–Hf#4": 0.5, "H#2–O#8": -0.51, "H#2–Zr#6": -0.88, "H#2–O#10": -0.46, "H#2–O#12": 0.97, "H#2–O#9": 0.66}, "isotopes_in_r²SCAN": [{"change": "D in place of H at H#1 and H#2", "wavenumber_cm⁻¹": 983, "shift_cm⁻¹": -381.9, "ratio_of_H's_to_D's": 1.388}], "by_method_with_96_sites_and_one_k_point_cm⁻¹": {"r²SCAN": 1367, "HSE06": 1379, "PBEsol": 1320, "RPBE": 1340}, "methods'_range_as_%_of_their_mean": 4.3}, {"r²SCAN_wavenumber_cm⁻¹": 1272, "degeneracy": 1, "lies": "62% above the host's phonon bands", "shares_of_its_kinetic_energy": {"H#1": 0.94, "H#2": 0.02, "O#9": 0.02}, "moves_for_a_longest_of_1": {"H#1": "-0.24 -0.23 -0.94", "H#2": "0.10 0.07 0.09"}, "changes_of_bonds_with_those_moves": {"H#1–Zr#6": -0.54, "H#1–Hf#7": 0.85, "H#1–O#9": 0.93, "H#1–O#11": -0.45, "H#1–O#8": -0.87, "H#2–Zr#6": 0.11, "H#2–O#12": -0.13, "H#2–O#9": -0.12}, "isotopes_in_r²SCAN": [{"change": "D in place of H at H#1 and H#2", "wavenumber_cm⁻¹": 922, "shift_cm⁻¹": -349.5, "ratio_of_H's_to_D's": 1.379}]}, {"r²SCAN_wavenumber_cm⁻¹": 1045, "degeneracy": 1, "lies": "33% above the host's phonon bands", "motion": "It's shared by H#1 and H#2.", "shares_of_its_kinetic_energy": {"H#2": 0.7, "H#1": 0.26}, "moves_for_a_longest_of_1": {"H#1": "0.55 -0.22 -0.15", "H#2": "-0.55 0.68 -0.49"}, "changes_of_bonds_with_those_moves": {"H#1–Zr#6": 0.41, "H#1–Hf#7": -0.14, "H#1–H#2": 1.42, "H#1–O#9": 0.24, "H#1–O#11": -0.45, "H#1–O#8": 0.19, "H#2–Zr#3": 0.3, "H#2–Hf#4": 0.2, "H#2–Zr#6": 0.4, "H#2–O#10": 0.46, "H#2–O#12": -0.28, "H#2–O#9": 0.81}, "isotopes_in_r²SCAN": [{"change": "D in place of H at H#1 and H#2", "no_value": "It then mixes with other modes, or no longer counts as local."}]}, {"r²SCAN_wavenumber_cm⁻¹": 903, "degeneracy": 1, "lies": "15% above the host's phonon bands", "motion": "It's shared by H#1 and H#2.", "shares_of_its_kinetic_energy": {"H#1": 0.62, "H#2": 0.25, "O#11": 0.03}, "moves_for_a_longest_of_1": {"H#1": "-0.92 0.35 0.18", "H#2": "-0.29 0.50 -0.24", "O#11": "0.02 0.01 -0.05"}, "changes_of_bonds_with_those_moves": {"H#1–Zr#3": -0.11, "H#1–O#5": -0.1, "H#1–Zr#6": -0.72, "H#1–Hf#7": 0.29, "H#1–H#2": -0.33, "H#1–O#9": -0.28, "H#1–O#11": 0.73, "H#1–O#8": -0.38, "H#2–Zr#3": 0.15, "H#2–Zr#6": 0.36, "H#2–O#10": 0.32, "H#2–O#12": -0.31, "H#2–O#9": 0.4}, "isotopes_in_r²SCAN": [{"change": "D in place of H at H#1 and H#2", "no_value": "It then mixes with other modes, or no longer counts as local."}]}], "light_atoms_in_r²SCAN": [{"atom": "H#1", "neighbours_Å": {"Zr#3": 1.906, "O#5": 2.089, "Zr#6": 2.122, "Hf#7": 2.123, "H#2": 2.127, "O#9": 2.169, "O#11": 2.246, "O#8": 2.292}, "principal_axes": [{"axis": "-0.29 -0.91 0.29", "force_constant_eV/Å²": 10.2, "own_wavenumber_cm⁻¹": 1657, "quartiles_cm⁻¹": [1670, 1670, 1670]}, {"axis": "0.23 0.23 0.95", "force_constant_eV/Å²": 5.8, "own_wavenumber_cm⁻¹": 1251, "quartiles_cm⁻¹": [1270, 1270, 1270]}, {"axis": "0.93 -0.34 -0.14", "force_constant_eV/Å²": 3.08, "own_wavenumber_cm⁻¹": 912, "quartiles_cm⁻¹": [900, 900, 1050]}], "harmonic_zero_point_energy_saved_by_D_meV": 69}, {"atom": "H#2", "neighbours_Å": {"Zr#3": 1.954, "Hf#4": 2.007, "H#1": 2.127, "O#8": 2.166, "Zr#6": 2.173, "O#10": 2.191, "O#12": 2.283, "O#9": 2.4}, "principal_axes": [{"axis": "-0.62 0.06 0.79", "force_constant_eV/Å²": 9.09, "own_wavenumber_cm⁻¹": 1566, "quartiles_cm⁻¹": [1580, 1580, 1580]}, {"axis": "0.60 0.68 0.42", "force_constant_eV/Å²": 6.7, "own_wavenumber_cm⁻¹": 1344, "quartiles_cm⁻¹": [1370, 1370, 1370]}, {"axis": "-0.51 0.73 -0.45", "force_constant_eV/Å²": 3.61, "own_wavenumber_cm⁻¹": 988, "quartiles_cm⁻¹": [900, 1050, 1050]}], "harmonic_zero_point_energy_saved_by_D_meV": 70}], "bonds_by_method_with_96_sites_and_one_k_point_Å": {"H#1–Zr#3": {"r²SCAN": 1.905, "HSE06": 1.906, "PBEsol": 1.914, "RPBE": 1.907}, "H#2–Zr#3": {"r²SCAN": 1.947, "HSE06": 1.94, "PBEsol": 1.957, "RPBE": 1.955}}, "host_crystal": {"primitive_cell_Å": ["0.0000 5.0511 0.0000", "-0.0077 0.0000 5.0781", "5.2654 0.0000 -0.0080"], "supercell_matrices": {"144 sites": [[-2, 1, -1], [1, -2, -1], [-1, -2, 1]], "96 sites": [[0, 0, 2], [1, 2, 0], [-2, 0, 1]]}}, "run_times": ["r²SCAN relaxation, force constants and local modes, in VASP, in the small cell (98 atoms): 5,912 s on 16 vCPUs (Intel Xeon).", "r²SCAN relaxation, force constants and local modes, in VASP, in the main cell (146 atoms): 7,693 s on 32 vCPUs (AMD EPYC).", "r²SCAN relaxation and displacements, in VASP, in the small cell (98 atoms): 2,360 s on 16 vCPUs (AMD EPYC).", "HSE06 relaxation and displacements, in VASP, in the small cell (98 atoms): 10,338 s on 32 vCPUs (Intel Xeon).", "PBEsol relaxation and displacements, in VASP, in the small cell (98 atoms): 1,191 s on 16 vCPUs (Intel Xeon).", "RPBE relaxation and displacements, in VASP, in the small cell (98 atoms): 992 s on 16 vCPUs (AMD EPYC).", "r²SCAN single point at another spin, in VASP, in the small cell (98 atoms): 589 s on 16 vCPUs (AMD EPYC)."]}